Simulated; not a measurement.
{"material": "Pm-3m SrZrO₃(100) on I-42m Ag₂BaGeS₄(001)", "family": "junctions of semiconductors and insulators", "design": {"substrate": "Ag2BaGeS4", "film": "SrZrO3 Pm-3m", "fit": 1}, "method": "One abrupt interface between two stoichiometric slabs in vacuum, at 0 K, with the film strained to the substrate. Indices are on the axes of each space group's standard setting. Each crystal was relaxed beforehand in r²SCAN+rVV10 in VASP. The learned potential PET-MAD ranked its faces and endings, and with D3 chose the arrangement, and but for magnetic metals and some other magnets set the film's thinning and inner displacements and each slab's far face, which DFT holds as they are. r²SCAN+rVV10 in our DFT code (PAW, 480 eV, dipole correction) relaxed up to 6 Å on each side of the interface, and the same atoms of each slab alone, for up to three pairs of endings. The values are those of the pair with the highest work of separation less the cost of its two cuts, which is the potential's less what the bare slabs gain in DFT. Band edges are those of the unstrained bulk crystals in HSE06, plus any spin–orbit shift from r²SCAN in VASP, lined up by the atoms' potentials in each slab's middle, and followed to the interface along any field there.", "check_against_measurements": {"summary": "The valence offsets were compared with published measurements on 103 pairs, whatever face was measured, and the conduction offsets on 40, many of them derived from measured gaps. They were 0.91 and 0.93 eV off (root mean square). Half of the valence offsets were within 0.38 eV, but 19 missed by over 1 eV, and the worst by 3.9 eV. Sorted afterwards, those with a face that is said to be made neutral by a partly filled plane, or with a warning of a field, did no better than predicting no change, and those with a gap of over 6 eV were about 1.2 eV off. The work and the dipole are unchecked. About a fifth of the library was added after this comparison: most of its magnets, ordered alloys and semimetals, every crystal of over 24 atoms, and those with Pr, Nd or a noble gas.", "properties": {"valence offset": {"bar": "missed, with a mean error in a change of 0.92 eV, against a bar of 0.35 and 1.76 for predicting no change", "least_change_taken_as_resolved": "0.95 eV"}, "conduction offset": {"bar": "missed, with a mean error in a change of 0.70 eV, against a bar of 0.35 and 1.42 for predicting no change", "least_change_taken_as_resolved": "0.95 eV"}}}, "known_limit": "Our DFT code often warns that a k-mesh, which is shifted off Γ, lacks the crystal's symmetry. For 107 bulk crystals with that warning, the HSE06 gaps were within 0.1 eV of VASP's. Its effect on the slabs is untested.", "warnings": ["Nothing tests how far the two crystals would react in time, or whether this interface could be grown. Other faces, endings or oxygen contents can give very different values."], "caution": "Some of these results are doubtful; see the notes after them.", "substrate": {"formula": "Ag2BaGeS4", "space_group": "I-42m", "lattice_lengths_A": [6.813, 6.813, 8.001], "face": "(001)", "cells_in_the_ending": 1, "outer_planes_before_relaxing": "Ag, S₂ at 0.7 Å, BaGe at 2.0 Å (the cut goes through a plane of Ag₂, and leaves it partly filled, with Ag)", "on_the_relaxed_bare_face": "each element's outermost atom lies at a depth of 0.0 Å for S, 0.1 Å for Ag, 1.2 Å for Ge and 1.4 Å for Ba", "hse06_gap_eV": 1.63, "r2scan_rvv10_gap_without_spin_orbit_coupling_eV": 0.98, "spin_orbit_coupling_included": true, "bare_ionisation_energy_eV": 5.38, "bare_electron_affinity_eV": 3.75}, "film": {"formula": "SrZrO3", "space_group": "Pm-3m", "lattice_lengths_A": [4.14, 4.14, 4.14], "face": "(100)", "cells_in_the_ending": 1, "outer_planes_before_relaxing": "ZrO₂, SrO at 2.1 Å", "on_the_relaxed_bare_face": "each element's outermost atom lies at a depth of 0.0 Å for O, 0.2 Å for Zr and 2.0 Å for Sr", "note": "The lattice lengths are the unstrained crystal's, and the bare levels the strained film's.", "hse06_gap_eV": 4.85, "r2scan_rvv10_gap_without_spin_orbit_coupling_eV": 3.9, "spin_orbit_coupling_included": true, "bare_ionisation_energy_eV": 6.2, "bare_electron_affinity_eV": 1.35}, "fit": "5 cells of SrZrO₃(100) on 2 of Ag₂BaGeS₄(001), with [02-1] along [1-10], in 92.8 Å² and 221 atoms; the film is strained by +4.1% and +4.1% in the plane and −1.5% along its normal", "values": {"valence_offset_eV": -2.53, "conduction_offset_eV": 0.69, "work_of_separation_J_per_m2": 0.76, "shortest_distance_across_A": 2.39, "interface_dipole_eV": -1.71, "alignment": "straddling (type I), with the lower conduction edge in Ag₂BaGeS₄ and the higher valence edge in Ag₂BaGeS₄"}, "standard_errors": {}, "definitions": {"valence_offset_eV": "The film's valence edge less the substrate's.", "conduction_offset_eV": "The film's conduction edge less the substrate's.", "work_of_separation_J_per_m2": "The energy to part the interface into two relaxed slabs, with the film still strained.", "shortest_distance_across_A": "The shortest distance between an atom of the substrate and one of the film.", "interface_dipole_eV": "How far joining raises the film's levels against the substrate's, from where a common vacuum level puts them."}, "search": ["the learned potential PET-MAD, with D3's dispersion, relaxed 32 placings of 2 pairs of endings, and has a work of separation of 0.77 J/m² for this one", "Ag₂BaGeS₄ ends, before relaxing and in one cell of its face, in Ag, S₂ at 0.7 Å, BaGe at 2.0 Å (the cut goes through a plane of Ag₂, and leaves it partly filled, with Ag)", "SrZrO₃ ends, before relaxing and in one cell of its face, in ZrO₂, SrO at 2.1 Å"], "other_endings": ["in the same DFT with SrZrO₃ ending in SrO, ZrO₂ at 2.1 Å, which ranks 0.11 J/m² behind: valence offset −1.71 eV, conduction offset +1.51 eV, dipole −1.51 eV and work of separation 0.62 J/m², with a bare ionisation energy of 5.58 eV for SrZrO₃ and O–Ag nearest across (its joined cell's furthest atom, of Ag, moved 0.82 Å)"], "bonding": "shortest distance across 2.39 Å (O–Ag, the film's atom first); contacts within 1.17 times their covalent radii and 0.7 Å of both atoms' shortest: O–Ag 1.1 per nm² at 2.39 Å, O–Ba 2.2 per nm² at 2.46–2.63 Å, Zr–S 4.3 per nm² at 2.63–3.06 Å, Zr–Ag 1.1 per nm² at 3.05 Å", "structure": {"cell_A": [[6.813, 6.813, 0.0], [-6.813, 6.813, 0.0], [0.0, 0.0, 57.6]], "symbols": "Ag S S Ba Ge S S Ag Ag S S Ba Ge S S Ag Ag S S Ba Ge S S Ag Ag S S Ba Ge S S Ag Ag S S Ba Ge S S Ag Ag S S Ba Ge S S Ag Ag S S Ba Ge S S Ag Ag S S Ba Ge S S Ag Ag S S Ba Ge S S Ag Ag S S Ba Ge S S Ag Ag S S Ba Ge S S Ag Ag S S Ba Ge S S Ag Sr O Zr O O Sr O Zr O O Sr O Zr O O Sr O Zr O O Sr O Zr O O Sr O Zr O O Sr O Zr O O Sr O Zr O O Sr O Zr O O Sr O Zr O O Sr O Zr O O Sr O Zr O O Sr O Zr O O Sr O Zr O O Sr O Zr O O Sr O Zr O O Sr O Zr O O Sr O Zr O O Sr O Zr O O Sr O Zr O O Sr O Zr O O Sr O Zr O O Sr O Zr O O Sr O Zr O O Sr O Zr O O", "substrate_atoms": 96, "positions_from_the_learned_potential_A": [[-0.01, 3.42, 7.34], [-1.28, 12.24, 7.24], [1.26, 1.41, 7.26], [3.41, 3.41, 8.68], [-0.01, 0.01, 8.42], [-1.31, 8.07, 9.75], [1.31, 5.57, 9.74], [-3.41, 6.81, 10.55], [-0.0, 10.23, 10.44], [2.09, 2.12, 11.33], [-2.1, 11.51, 11.33], [0.0, 0.0, 12.56], [3.41, 3.41, 12.56], [2.11, 4.7, 13.81], [-2.11, 8.93, 13.81], [0.0, 3.41, 14.56], [-3.41, 6.81, 14.56], [5.52, 5.52, 15.31], [1.29, 1.29, 15.31], [3.41, 3.41, 16.56], [0.0, 0.0, 16.56], [-1.29, 8.11, 17.81], [1.29, 5.52, 17.81], [-3.41, 6.81, 18.56], [0.0, 3.41, 18.56], [2.11, 2.11, 19.31], [-2.11, 11.51, 19.31], [0.0, 0.0, 20.56], [3.41, 3.41, 20.56], [2.11, 4.7, 21.81], [-2.11, 8.93, 21.81], [0.0, 3.41, 22.56], [-3.41, 6.81, 22.56], [5.52, 5.52, 23.31], [1.29, 1.29, 23.31], [3.41, 3.41, 24.56], [0.0, 0.0, 24.56], [-1.26, 8.12, 25.82], [1.3, 5.52, 25.81], [-3.5, 7.03, 26.57], [-0.13, 3.48, 26.43], [2.03, 2.31, 27.39], [-1.95, 11.42, 27.21], [-6.79, 6.81, 28.49], [-3.29, 10.28, 28.53], [2.54, 5.11, 29.74], [-2.17, 8.74, 29.67], [-3.36, 6.49, 30.35], [-0.01, 10.23, 7.34], [-1.28, 5.43, 7.24], [1.26, 8.23, 7.26], [-3.41, 3.41, 8.68], [-0.01, 6.82, 8.42], [5.5, 8.07, 9.75], [-5.5, 5.57, 9.74], [3.4, 6.81, 10.55], [-0.0, 3.41, 10.44], [2.09, 8.93, 11.33], [-2.1, 4.7, 11.33], [0.0, 6.81, 12.56], [-3.41, 3.41, 12.56], [-4.7, 4.7, 13.81], [-2.11, 2.11, 13.81], [-0.0, 10.22, 14.56], [3.41, 6.81, 14.56], [-1.29, 5.52, 15.31], [1.29, 8.11, 15.31], [-3.41, 3.41, 16.56], [0.0, 6.81, 16.56], [-1.29, 1.29, 17.81], [1.29, 12.33, 17.81], [3.41, 6.81, 18.56], [-0.0, 10.22, 18.56], [2.11, 8.93, 19.31], [-2.11, 4.7, 19.31], [0.0, 6.81, 20.56], [-3.41, 3.41, 20.56], [2.11, 11.51, 21.81], [-2.11, 2.11, 21.81], [-0.0, 10.22, 22.56], [3.41, 6.81, 22.56], [-1.29, 5.52, 23.31], [1.29, 8.11, 23.31], [-3.41, 3.41, 24.56], [0.0, 6.81, 24.56], [-1.31, 1.31, 25.78], [-5.48, 5.53, 25.77], [3.45, 6.74, 26.68], [0.22, 10.12, 26.53], [2.22, 8.82, 27.5], [-2.25, 4.84, 27.2], [-0.1, 6.57, 28.75], [-3.32, 3.5, 28.6], [1.99, 11.39, 29.81], [-1.72, 2.52, 29.74], [3.67, 7.32, 29.84], [2.07, 3.18, 50.07], [-1.35, 4.32, 50.36], [-0.91, 4.46, 48.39], [1.0, 5.1, 48.33], [-0.37, 2.37, 48.33], [2.03, 3.16, 46.28], [-1.23, 4.36, 46.33], [-1.0, 4.43, 44.3], [1.04, 5.11, 44.3], [-0.32, 2.39, 44.3], [1.72, 3.07, 42.26], [-1.0, 4.43, 42.26], [-1.0, 4.43, 40.22], [1.04, 5.11, 40.22], [-0.32, 2.39, 40.22], [1.72, 3.07, 38.18], [-1.0, 4.43, 38.18], [-1.02, 4.5, 36.15], [1.07, 5.1, 36.08], [-0.32, 2.41, 36.09], [1.67, 3.14, 34.31], [-1.22, 4.91, 34.12], [-1.07, 4.23, 32.2], [1.06, 5.11, 32.8], [-0.11, 2.42, 32.61], [0.71, 7.27, 50.07], [-2.71, 8.4, 50.36], [-2.27, 8.54, 48.39], [-0.36, 9.19, 48.33], [-1.73, 6.46, 48.33], [0.67, 7.25, 46.28], [-2.59, 8.45, 46.33], [-2.36, 8.52, 44.3], [-0.32, 9.2, 44.3], [-1.68, 6.47, 44.3], [0.36, 7.16, 42.26], [-2.36, 8.52, 42.26], [-2.36, 8.52, 40.22], [-0.32, 9.2, 40.22], [-1.68, 6.47, 40.22], [0.36, 7.16, 38.18], [-2.36, 8.52, 38.18], [-2.35, 8.51, 36.15], [-0.34, 9.23, 36.17], [-1.73, 6.47, 36.43], [0.31, 7.3, 34.08], [-2.1, 8.04, 34.11], [-2.33, 8.88, 32.29], [-0.3, 9.31, 32.41], [-1.19, 5.8, 31.02], [4.8, 8.63, 50.07], [1.38, 9.77, 50.36], [1.81, 9.91, 48.39], [-3.09, 3.74, 48.33], [2.36, 7.82, 48.33], [4.76, 8.61, 46.28], [1.5, 9.81, 46.33], [1.72, 9.88, 44.3], [-3.04, 3.75, 44.3], [2.41, 7.84, 44.3], [4.45, 8.52, 42.26], [1.72, 9.88, 42.26], [1.72, 9.88, 40.22], [-3.04, 3.75, 40.22], [2.41, 7.84, 40.22], [4.45, 8.52, 38.18], [1.72, 9.88, 38.18], [1.74, 9.9, 36.17], [-3.04, 3.75, 36.15], [2.47, 7.82, 36.34], [4.35, 8.55, 34.14], [1.83, 9.42, 34.19], [1.72, 10.04, 32.3], [-3.03, 3.67, 32.53], [2.38, 7.72, 32.05], [-3.38, 5.9, 50.07], [0.02, 0.23, 50.36], [-6.36, 7.18, 48.39], [-4.45, 7.83, 48.33], [1.0, 11.91, 48.33], [-3.42, 5.89, 46.28], [0.14, 0.27, 46.33], [-6.45, 7.16, 44.3], [-4.41, 7.84, 44.3], [1.04, 11.92, 44.3], [-3.73, 5.79, 42.26], [-6.45, 7.16, 42.26], [-6.45, 7.16, 40.22], [-4.41, 7.84, 40.22], [1.04, 11.92, 40.22], [-3.73, 5.79, 38.18], [-6.45, 7.16, 38.18], [0.31, 0.35, 36.15], [-4.46, 7.84, 36.0], [1.09, 11.92, 36.09], [-3.58, 5.83, 34.22], [6.54, 6.98, 34.17], [-6.21, 7.24, 32.36], [-4.2, 7.79, 32.4], [1.2, 11.9, 32.84], [-0.65, 11.35, 50.07], [2.74, 5.68, 50.36], [3.18, 5.82, 48.39], [5.09, 6.46, 48.33], [3.72, 3.73, 48.33], [-0.69, 11.34, 46.28], [2.86, 5.72, 46.33], [3.09, 5.79, 44.3], [5.13, 6.47, 44.3], [-3.04, 10.56, 44.3], [-1.0, 11.24, 42.26], [3.09, 5.79, 42.26], [3.09, 5.79, 40.22], [5.13, 6.47, 40.22], [-3.04, 10.56, 40.22], [-1.0, 11.24, 38.18], [3.09, 5.79, 38.18], [3.12, 5.85, 36.17], [5.18, 6.33, 36.47], [-3.09, 10.51, 36.03], [-0.97, 11.4, 34.27], [3.56, 6.13, 34.13], [2.77, 5.77, 32.31], [6.36, 6.69, 30.89], [3.79, 3.82, 32.7]], "relaxed_positions_A": [[-0.01, 3.42, 7.34], [-1.28, 12.24, 7.24], [1.26, 1.41, 7.26], [3.41, 3.41, 8.68], [-0.01, 0.01, 8.42], [-1.31, 8.07, 9.75], [1.31, 5.57, 9.74], [-3.41, 6.81, 10.55], [-0.0, 10.23, 10.44], [2.09, 2.12, 11.33], [-2.1, 11.51, 11.33], [0.0, 0.0, 12.56], [3.41, 3.41, 12.56], [2.11, 4.7, 13.81], [-2.11, 8.93, 13.81], [0.0, 3.41, 14.56], [-3.41, 6.81, 14.56], [5.52, 5.52, 15.31], [1.29, 1.29, 15.31], [3.41, 3.41, 16.56], [0.0, 0.0, 16.56], [-1.29, 8.11, 17.81], [1.29, 5.52, 17.81], [-3.41, 6.81, 18.56], [0.0, 3.41, 18.56], [2.11, 2.11, 19.31], [-2.11, 11.51, 19.31], [0.0, 0.0, 20.56], [3.41, 3.41, 20.56], [2.11, 4.7, 21.81], [-2.11, 8.93, 21.81], [0.0, 3.41, 22.56], [-3.41, 6.81, 22.56], [5.52, 5.52, 23.31], [1.29, 1.29, 23.31], [3.41, 3.41, 24.56], [0.0, 0.0, 24.56], [-1.25, 8.12, 25.84], [1.3, 5.52, 25.82], [-3.5, 7.05, 26.58], [-0.15, 3.48, 26.39], [2.02, 2.32, 27.39], [-1.95, 11.4, 27.23], [-6.78, 6.8, 28.49], [-3.3, 10.27, 28.54], [2.52, 5.08, 29.75], [-2.2, 8.71, 29.68], [-3.34, 6.48, 30.29], [-0.01, 10.23, 7.34], [-1.28, 5.43, 7.24], [1.26, 8.23, 7.26], [-3.41, 3.41, 8.68], [-0.01, 6.82, 8.42], [5.5, 8.07, 9.75], [-5.5, 5.57, 9.74], [3.4, 6.81, 10.55], [-0.0, 3.41, 10.44], [2.09, 8.93, 11.33], [-2.1, 4.7, 11.33], [0.0, 6.81, 12.56], [-3.41, 3.41, 12.56], [-4.7, 4.7, 13.81], [-2.11, 2.11, 13.81], [0.0, 10.22, 14.56], [3.41, 6.81, 14.56], [-1.29, 5.52, 15.31], [1.29, 8.11, 15.31], [-3.41, 3.41, 16.56], [0.0, 6.81, 16.56], [-1.29, 1.29, 17.81], [1.29, 12.33, 17.81], [3.41, 6.81, 18.56], [0.0, 10.22, 18.56], [2.11, 8.93, 19.31], [-2.11, 4.7, 19.31], [0.0, 6.81, 20.56], [-3.41, 3.41, 20.56], [2.11, 11.51, 21.81], [-2.11, 2.11, 21.81], [0.0, 10.22, 22.56], [3.41, 6.81, 22.56], [-1.29, 5.52, 23.31], [1.29, 8.11, 23.31], [-3.41, 3.41, 24.56], [0.0, 6.81, 24.56], [-1.3, 1.3, 25.79], [-5.48, 5.53, 25.78], [3.46, 6.71, 26.68], [0.24, 10.12, 26.5], [2.23, 8.82, 27.5], [-2.26, 4.85, 27.2], [-0.09, 6.58, 28.75], [-3.32, 3.49, 28.6], [2.0, 11.39, 29.83], [-1.75, 2.49, 29.77], [3.68, 7.27, 29.8], [2.07, 3.18, 50.07], [-1.35, 4.32, 50.36], [-0.91, 4.46, 48.39], [1.0, 5.11, 48.33], [-0.37, 2.38, 48.33], [2.03, 3.17, 46.28], [-1.23, 4.36, 46.33], [-1.0, 4.44, 44.3], [1.04, 5.12, 44.3], [-0.32, 2.39, 44.3], [1.72, 3.07, 42.26], [-1.0, 4.44, 42.26], [-1.0, 4.44, 40.22], [1.04, 5.12, 40.22], [-0.32, 2.39, 40.22], [1.72, 3.07, 38.18], [-1.0, 4.44, 38.18], [-1.01, 4.5, 36.14], [1.08, 5.1, 36.08], [-0.32, 2.42, 36.09], [1.67, 3.15, 34.31], [-1.22, 4.91, 34.12], [-1.07, 4.22, 32.2], [1.05, 5.11, 32.81], [-0.1, 2.42, 32.62], [0.71, 7.27, 50.07], [-2.71, 8.41, 50.36], [-2.28, 8.55, 48.39], [-0.37, 9.19, 48.33], [-1.73, 6.46, 48.33], [0.67, 7.25, 46.28], [-2.59, 8.45, 46.33], [-2.37, 8.52, 44.3], [-0.32, 9.2, 44.3], [-1.68, 6.48, 44.3], [0.36, 7.16, 42.26], [-2.37, 8.52, 42.26], [-2.37, 8.52, 40.22], [-0.32, 9.2, 40.22], [-1.68, 6.48, 40.22], [0.36, 7.16, 38.18], [-2.37, 8.52, 38.18], [-2.34, 8.52, 36.15], [-0.35, 9.26, 36.17], [-1.73, 6.48, 36.43], [0.3, 7.3, 34.07], [-2.1, 8.04, 34.12], [-2.33, 8.9, 32.3], [-0.31, 9.33, 32.42], [-1.17, 5.78, 31.01], [4.8, 8.63, 50.07], [1.38, 9.77, 50.36], [1.81, 9.91, 48.39], [-3.09, 3.74, 48.33], [2.36, 7.83, 48.33], [4.76, 8.62, 46.28], [1.5, 9.81, 46.33], [1.72, 9.89, 44.3], [-3.05, 3.75, 44.3], [2.4, 7.84, 44.3], [4.45, 8.52, 42.26], [1.72, 9.89, 42.26], [1.72, 9.89, 40.22], [-3.05, 3.75, 40.22], [2.4, 7.84, 40.22], [4.45, 8.52, 38.18], [1.72, 9.89, 38.18], [1.74, 9.9, 36.17], [-3.03, 3.75, 36.15], [2.46, 7.82, 36.35], [4.37, 8.56, 34.17], [1.83, 9.41, 34.2], [1.73, 10.04, 32.31], [-3.03, 3.67, 32.56], [2.34, 7.73, 32.04], [-3.38, 5.91, 50.07], [0.01, 0.23, 50.36], [-6.36, 7.19, 48.39], [-4.45, 7.83, 48.33], [0.99, 11.91, 48.33], [-3.42, 5.89, 46.28], [0.14, 0.28, 46.33], [-6.45, 7.16, 44.3], [-4.41, 7.84, 44.3], [1.04, 11.93, 44.3], [-3.73, 5.8, 42.26], [-6.45, 7.16, 42.26], [-6.45, 7.16, 40.22], [-4.41, 7.84, 40.22], [1.04, 11.93, 40.22], [-3.73, 5.8, 38.18], [-6.45, 7.16, 38.18], [0.32, 0.35, 36.15], [-4.45, 7.85, 36.0], [1.11, 11.93, 36.09], [-3.57, 5.83, 34.22], [6.55, 7.0, 34.17], [-6.2, 7.24, 32.36], [-4.19, 7.8, 32.41], [1.21, 11.9, 32.84], [-0.65, 11.36, 50.07], [2.74, 5.68, 50.36], [3.17, 5.82, 48.39], [5.08, 6.47, 48.33], [3.72, 3.74, 48.33], [-0.69, 11.34, 46.28], [2.86, 5.73, 46.33], [3.08, 5.8, 44.3], [5.13, 6.48, 44.3], [-3.05, 10.57, 44.3], [-1.0, 11.25, 42.26], [3.08, 5.8, 42.26], [3.08, 5.8, 40.22], [5.13, 6.48, 40.22], [-3.05, 10.57, 40.22], [-1.0, 11.25, 38.18], [3.08, 5.8, 38.18], [3.12, 5.85, 36.17], [5.18, 6.34, 36.46], [-3.09, 10.52, 36.04], [-0.96, 11.41, 34.26], [3.55, 6.15, 34.13], [2.76, 5.78, 32.31], [6.36, 6.69, 30.9], [3.79, 3.84, 32.71]], "largest_force_eV_per_A": 0.071}, "notes_on_the_results": {"warnings": ["Ag₂BaGeS₄'s bare levels, and so the dipole, are those of its partly filled plane, and may be far from a real surface's. So may the line-up, where the crystals hardly bond.", "In the slab of SrZrO₃, the elements' potentials have shifted from the bulk's by amounts that differ by 0.47 eV, and their mean places its edges.", "The joined cell has rearranged, moving an atom of O in SrZrO₃ by 1.7 Å, and another search could end elsewhere.", "The crystals have begun to react or mix, and the values include that. These atoms have lost at least half of their shortest bonds to their own crystal, and are bonded to the other: 1 O of SrZrO₃ (from Zr to Ag) and 1 O of SrZrO₃ (from Zr to Ba)."]}, "run_times": ["structure search with the learned potential PET-MAD and D3 (221 atoms): 564 s on 16 vCPUs (Intel Xeon).", "r²SCAN+rVV10 potentials and edges of a bulk crystal in our DFT code, 2 runs (5 to 8 atoms): 4 to 5 s each on 16 vCPUs (AMD EPYC).", "HSE06 band edges of a bulk crystal in our DFT code, 2 runs (5 to 8 atoms): 7 to 12 s each on 16 vCPUs (AMD EPYC).", "r²SCAN+rVV10 relaxation of a slab in our DFT code, 5 runs (96 to 221 atoms): 36 to 923 s each on 16 vCPUs (AMD EPYC, Intel Xeon).", "r²SCAN+rVV10 single point of a slab in our DFT code, 5 runs (96 to 221 atoms): 34 to 293 s each on 16 vCPUs (AMD EPYC, Intel Xeon)."]}